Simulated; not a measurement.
{"formula": "K7Ag3O8", "space_group": "P1", "property": "magnetic ground state among collinear orders", "method": {"name": "r²SCAN", "program": "dft", "known_error": "On insulators without a U in our tests, it told rightly whether a magnet has a net moment or is an antiferromagnet in 124 of 135, missed measured ordered moments by 0.4 μB on average, and gave an order to 9 of 22 that really have none. Its competing phases and elements may have used any of our builds. Put on one zero, their energies agreed within 0.13 meV per atom in nine of ten, but about one magnetic run in fifty ended in another state."}, "notes": ["In our tests on oxides and fluorides of Cu or Ag that is beyond divalent, the gap in r²SCAN was typically 45 to 65% narrower than HSE06's, which may itself be too wide."], "caution": "Some of these results are doubtful; see the notes after them.", "structure": {"cell": {"a": 6.261, "b": 6.854, "c": 8.751, "alpha": 70.8, "beta": 73, "gamma": 88.18}, "sites": [["K", "1a", 0, 0, 0], ["K", "1a", 0.0158, 0.0366, 0.5741], ["K", "1a", 0.2075, 0.3104, 0.1587], ["K", "1a", 0.5269, 0.7653, 0.6764], ["K", "1a", 0.5481, 0.7897, 0.2323], ["K", "1a", 0.64, 0.2423, 0.3322], ["K", "1a", 0.8849, 0.5588, 0.9108], ["Ag", "1a", 0.0243, 0.6548, 0.3789], ["Ag", "1a", 0.2724, 0.4043, 0.6209], ["Ag", "1a", 0.5257, 0.1551, 0.8581], ["O", "1a", 0.1551, 0.6864, 0.5642], ["O", "1a", 0.2352, 0.4137, 0.4005], ["O", "1a", 0.3082, 0.3916, 0.8427], ["O", "1a", 0.3926, 0.1235, 0.6744], ["O", "1a", 0.6216, 0.2058, 0.0392], ["O", "1a", 0.7006, 0.9093, 0.8696], ["O", "1a", 0.8626, 0.911, 0.358], ["O", "1a", 0.9196, 0.5921, 0.2059]], "relaxed_in": "r²SCAN", "starting_structure": "a guess, made by putting other elements into another crystal's structure, and relaxing or resizing it with learned potentials"}, "values": {"magnetic_order": "none", "kind_of_order_is_decided_in_this_method": true, "net_moment_μB_per_formula_unit": 0.0}, "ground_state": {"method": "r²SCAN", "program": "dft", "energy_above_hull_meV_per_atom": 0}, "notes_on_the_results": {"notes": ["The crystal's relaxation moved far from the starting structure.", "No moments survive from a start with parallel spins."]}}